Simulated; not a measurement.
{"property": "segregation of a dopant, solute or vacancy to a planar fault", "host": "Al", "host_structure": "fcc", "fault": "top of the slip by 1/6[1 1 -2] on (1 1 1)", "guest": "S on a site of Al", "series": ["Guests on sites of Al at the top of the slip by 1/6[1 1 -2] on (1 1 1) in fcc Al"], "definition": "A segregation energy is that of the cell with the guest at a site, less that with it at the reference, 10.4 Å from the fault's middle. A negative one means that the fault binds the guest. The crystal has slipped by 0.62 of the vector, where its energy is highest, so a negative one lowers the barrier to slip.", "method": "r²SCAN, with plane waves and PAW, in a fixed periodic cell of 120 sites, in which the faults lie 23 Å apart and the guest 9.8 Å from its images. The learned potential PET-MAD, which knows no charge, relaxed 15 starts, with the guest or its neighbours pushed off each site. r²SCAN relaxed every atom, from each ideal site and from a form off it, keeping each start's symmetry, with each atomic plane's centre held sideways. The plane waves faded out smoothly about a cutoff of 330 eV, with Gaussian smearing of 0.2 eV, and energies are taken to zero width. It was relaxed on 4×4×2 k-points, and its energy is on 10×10×3. The DFT code's search for lower electronic states ran on each final structure, on the coarser mesh, and included magnetic ones. PBEsol and RPBE repeated the main sites as single points on r²SCAN's structures, at 300 and 300 eV. The structures were scaled by 1.005 for PBEsol and 1.018 for RPBE, which brings the pure host to that functional's own volume. There is no spin–orbit coupling, and no vibration or temperature. Neighbours are listed out to 3.45 Å, or to 1.22 times the nearest one's distance if that is more.", "known_errors": "These segregation energies haven't been checked against measurements. Wider or longer cells, or denser k-meshes, moved the energies of ten substitutional solutes in nonmagnetic elemental metals by 0.005 eV (5%) on average, and at most by 0.02. Larger cells weren't tried in compounds. A search with three times the starts and no symmetry changed one of 13 cases drawn at random, none of them an interstitial, by over 0.01 eV. That was Ni in TiN, by 0.06, which can leave its site in several directions. A metal's expansion is an estimate, corrected by the finer mesh's stress and a guessed stiffness, and can differ by 0.05 Å from its relaxed structure's.", "doubts": ["Some of these results are doubtful; see the notes after them."], "segregation_energy_on_the_site_nearest_the_fault's_middle_eV": {"r2SCAN": -0.335, "PBEsol": -0.238, "RPBE": -0.241}, "agreement": "The methods agree on the sign. They span 0.097, or 36% of their mean size.", "sites": [{"height_ang": -1.19, "segregation_energy_eV": {"r2SCAN": -0.335, "PBEsol": -0.238, "RPBE": -0.241}, "r2SCAN": {"without_the_guest": {"neighbours_ang": "2 Al at 2.783, 6 Al at 2.825, 3 Al at 2.832, 1 Al at 3.283"}, "neighbours_ang": "1 Al at 2.313, 1 Al at 2.400, 1 Al at 2.490, 1 Al at 2.632, 1 Al at 2.815, 1 Al at 3.066, 1 Al at 3.075, 1 Al at 3.142, 1 Al at 3.229, 2 Al at 3.443", "move_off_the_site_ang": 0.71, "segregation_on_the_coarser_mesh_eV": -0.264}}, {"height_ang": -3.51, "segregation_energy_eV": {"r2SCAN": -0.071, "PBEsol": -0.036, "RPBE": -0.029}, "r2SCAN": {"without_the_guest": {"neighbours_ang": "9 Al at 2.824, 3 Al at 2.832"}, "neighbours_ang": "1 Al at 2.369, 1 Al at 2.406, 1 Al at 2.414, 1 Al at 2.888, 1 Al at 2.902, 1 Al at 2.933, 1 Al at 2.957, 1 Al at 3.008, 1 Al at 3.018, 1 Al at 3.406, 1 Al at 3.414, 1 Al at 3.443", "move_off_the_site_ang": 0.71, "segregation_on_the_coarser_mesh_eV": -0.034}}, {"height_ang": -5.82, "segregation_energy_eV": {"r2SCAN": -0.067}, "r2SCAN": {"without_the_guest": {"neighbours_ang": "12 Al at 2.825"}, "neighbours_ang": "1 Al at 2.379, 1 Al at 2.389, 1 Al at 2.420, 1 Al at 2.889, 1 Al at 2.905, 1 Al at 2.935, 1 Al at 2.966, 1 Al at 2.987, 1 Al at 3.007, 1 Al at 3.395, 1 Al at 3.421, 1 Al at 3.431", "move_off_the_site_ang": 0.71, "segregation_on_the_coarser_mesh_eV": -0.031}}, {"height_ang": -8.12, "segregation_energy_eV": {"r2SCAN": -0.017}, "r2SCAN": {"without_the_guest": {"neighbours_ang": "12 Al at 2.826"}, "neighbours_ang": "1 Al at 2.385, 2 Al at 2.392, 2 Al at 2.939, 1 Al at 2.947, 1 Al at 2.952, 2 Al at 2.961, 2 Al at 3.420, 1 Al at 3.426", "move_off_the_site_ang": 0.72, "segregation_on_the_coarser_mesh_eV": -0.014}}, {"height_ang": -10.43, "role": "the reference", "stands_at_eV": 0.0, "r2SCAN": {"without_the_guest": {"neighbours_ang": "12 Al at 2.826"}, "neighbours_ang": "3 Al at 2.388, 3 Al at 2.950, 2 Al at 2.954, 1 Al at 2.958, 3 Al at 3.428", "move_off_the_site_ang": 0.72}}], "change_in_the_fault's_energy_for_each_percent_of_those_sites_mJ_per_m2": {"about": "It's an estimate for dilute guests spread at random, with no segregation. One part sums the energies on the 6 atomic planes of Al nearest the fault, and is uncertain by about 2.4, from the reference alone. The other is from the fault's own stress, as each per cent changes the lattice by +0.138%, taken as alike along all axes.", "r2SCAN": -22.0, "its_parts": {"from_the_sites": -21.9, "from_the_lattice": -0.1}}, "relaxation_volume_at_the_reference_from_the_cell's_pressure_r2SCAN_ang3": 6.6, "clean_fault_r2SCAN": {"energy_mJ_per_m2": 218, "expansion_along_the_normal_ang": 0.09, "volume_for_each_site_ang3": 16.02}, "perfect_crystal_r2SCAN": {"space_group": "Fm-3m (225)", "unstrained_cell_to_which_the_indices_refer": {"a_ang": 3.995, "b_ang": 3.995, "c_ang": 3.995, "alpha": 90.0, "beta": 90.0, "gamma": 90.0}, "bulk_modulus_at_fixed_shape_and_sites_GPa": 92}, "structures_r2SCAN": {"about": "The atoms are those nearest the guest, in Å from it, with z along the fault's normal.", "cell_ang": [[8.475, -4.893, 0.0], [0.0, 9.786, 0.0], [-0.537, 1.321, 23.177]], "at_a_height_of_-1.19_ang": ["S 0.000 0.000 0.000", "Al 0.871 -2.141 -0.091", "Al 2.332 0.566 -0.047", "Al 0.333 -0.683 2.371", "Al 0.877 -0.367 -2.454", "Al -2.059 -1.916 -0.099", "Al -1.073 1.775 2.259", "Al 0.765 2.978 -0.057", "Al -1.962 -0.353 -2.429", "Al -0.540 2.092 -2.399", "Al 1.755 1.801 2.349", "Al -3.405 0.519 -0.086", "Al -2.515 -0.688 2.320", "Al -2.019 2.956 -0.097", "Al -0.544 -2.801 -2.412", "Al 2.261 2.080 -2.383", "Al 3.148 -0.673 2.320", "Al -1.072 -3.094 2.298", "Al 3.633 -1.921 -0.075", "Al 1.755 -3.120 2.328", "Al 2.298 -2.804 -2.394", "Al 3.691 -0.359 -2.387", "Al -0.630 -4.382 -0.082", "Al -3.355 2.088 -2.391", "Al -1.081 0.152 4.631", "Al 0.334 4.250 2.327", "Al -3.903 1.777 2.298", "Al -0.543 -1.174 -4.735", "Al 1.747 0.147 4.653", "Al 0.871 1.277 -4.730"], "at_the_reference": ["S 0.000 0.000 0.000", "Al -1.501 0.870 1.638", "Al 0.004 -1.735 1.640", "Al 1.508 0.871 1.637", "Al -1.440 -2.464 -0.740", "Al -2.856 -0.013 -0.741", "Al -1.409 2.486 -0.743", "Al 1.448 -2.464 -0.742", "Al 2.861 -0.013 -0.742", "Al 1.418 2.488 -0.742", "Al -1.400 -0.806 -3.021", "Al 1.405 -0.807 -3.021", "Al 0.003 1.623 -3.020", "Al -2.822 -1.628 1.583", "Al 2.828 -1.629 1.583", "Al 0.003 3.266 1.582", "Al -1.406 -0.811 3.870", "Al 0.004 1.629 3.871", "Al 1.411 -0.810 3.871", "Al 0.004 -3.238 -3.027", "Al -2.802 1.624 -3.027", "Al 2.809 1.623 -3.027", "Al -4.251 0.826 1.578", "Al 1.418 -4.092 1.579", "Al -2.837 3.276 1.577", "Al 2.843 3.277 1.576", "Al 0.003 -4.876 -0.733", "Al 4.253 -2.450 -0.732", "Al 0.003 -3.291 3.919", "Al -2.849 1.649 3.919"]}, "notes_on_the_results": {"doubts": ["The guest lies 0.72 Å off its site at the reference, and not every direction was tried at each site. "]}, "run_times": ["r²SCAN relaxation of the perfect crystal, in the DFT code (1 atoms): 9 s on 8 vCPUs (AMD EPYC).", "r²SCAN single points of the perfect crystal, in the DFT code (10 atoms): 59 s on 8 vCPUs (AMD EPYC).", "r²SCAN relaxations and single points along a slip, in the DFT code, 2 runs (10 atoms): 62 to 598 s each on 16 vCPUs (AMD EPYC).", "a search of a guest's sites and forms on the learned potential PET-MAD (120 atoms): 57 s on 16 vCPUs (Intel Xeon).", "r²SCAN runs of the wide cell without a guest, in the DFT code, 2 runs (120 atoms): 164 to 200 s each on 16 vCPUs (AMD EPYC, Intel Xeon 6975P-C).", "r²SCAN relaxation and single point of a guest at one site, in the DFT code, 10 runs (120 atoms): 677 to 1,507 s each on 16 vCPUs (AMD EPYC, AMD EPYC 9755, Intel Xeon, Intel Xeon 6975P-C).", "PBEsol search for the perfect crystal's volume, in the DFT code (1 atoms): 4 s on 8 vCPUs (AMD EPYC).", "PBEsol single points on r²SCAN's structures, in the DFT code, 3 runs (120 atoms): 361 to 621 s each on 16 vCPUs (AMD EPYC, Intel Xeon, Intel Xeon 6975P-C).", "RPBE search for the perfect crystal's volume, in the DFT code (1 atoms): 5 s on 8 vCPUs (AMD EPYC).", "RPBE single points on r²SCAN's structures, in the DFT code, 3 runs (120 atoms): 329 to 369 s each on 16 vCPUs (Intel Xeon 6975P-C)."]}